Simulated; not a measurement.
{"property": "segregation of a dopant, solute or vacancy to a planar fault", "host": "AlN", "host_structure": "zinc-blende", "fault": "intrinsic stacking fault on (1 1 1)", "guest": "Te on a site of N, at a charge of +1", "series": ["Guests on sites of N at the intrinsic stacking fault on (1 1 1) in zinc-blende AlN"], "definition": "A segregation energy is that of the cell with the guest at a site, less that with it at the reference, 12.9 Å from the fault's middle. A negative one means that the fault binds the guest. The cell has a uniform background of opposite charge, and no free carriers. The record is for this charge alone, which needn't be the stable one. The fault is polar: in r²SCAN an electron's potential energy steps by +0.516 eV across it, as the height rises towards the cation face. So a positive guest lies 0.516 eV higher anywhere below the fault, until free carriers screen the step. Its energies are shifted to count from the crystal on the other side, with the repeated cell's own field taken out. Every method takes r²SCAN's step, so they agree more than they otherwise would. ", "method": "r²SCAN in VASP 6.6.1, with plane waves and PAW, in a fixed periodic cell of 264 sites, in which the faults lie 28 Å apart and the guest 10.7 Å from its images. The learned potential PET-MAD, which knows no charge, relaxed 24 starts, with the guest or its neighbours pushed off each site. r²SCAN relaxed every atom, from each ideal site and from a form off it, shaken and without symmetry. It took the PAW files N, Al and Te_GW, and our own optimiser moved the atoms. Any Bader charges are critic2's, on VASP's grid, and any moments are within the PAW spheres. The plane waves had a cutoff of 500 eV, with Gaussian smearing of 0.01 eV, and energies are taken to zero width. The k-mesh was 2×2×1, shifted off Γ. Each final structure was run with and without spin, unless it had closed shells and a gap of over 0.4 eV, and the lower state kept. HSE06 and PBEsol repeated the main sites as single points on r²SCAN's structures, at 500 and 500 eV. The structures were scaled by 1.002 for PBEsol, which brings the pure host to that functional's own volume. HSE06 began from r²SCAN's spin, at the one k-point (¼, ¼, ¼) and with a coarser grid for the orbitals, and its energies add r²SCAN's change from those to its own mesh and grid. There is no spin–orbit coupling, and no vibration or temperature. Neighbours are listed out to 2.31 Å, or to 1.22 times the nearest one's distance if that is more. The clean fault's and the perfect crystal's values are from smaller cells, with their own meshes and cutoffs. VASP's warning BRMIX is harmless where it comes from starting a charged cell with neutral atoms' densities.", "known_errors": "No segregation energy has been checked against a measurement. Wider or longer cells moved ten guests' energies by 0.003 eV (3%) on average, and at most by 0.019. A search with about three times the starts, and harder shakes, changed one of 32 cases drawn at random by over 0.01 eV: an interstitial H, by 0.08. None of those guests had a lone pair. Any checks and tests that are quoted were made in another program, our DFT code, on like cells. On 33 cases in semiconductors, the two programs' segregation energies differed on average by 0.005 eV (2%) in r²SCAN and 0.004 (2%) in HSE06, and at most by 0.04 of 1.5 eV.", "segregation_energy_on_the_site_nearest_the_fault's_middle_eV": {"r2SCAN": 0.617, "HSE06": 0.621, "PBEsol": 0.578}, "agreement": "The methods agree on the sign. They span 0.043, or 7% of their mean size.", "lowest_site_near_the_fault": {"height_ang": 4.71, "segregation_energy_eV": {"r2SCAN": -0.25, "HSE06": -0.246, "PBEsol": -0.227}}, "sites": [{"height_ang": -0.31, "segregation_energy_eV": {"r2SCAN": 0.617, "HSE06": 0.621, "PBEsol": 0.578}, "r2SCAN": {"without_the_guest": {"stacking": "hexagonal", "neighbours_ang": "4 Al at 1.886"}, "neighbours_ang": "4 Al at 2.391", "move_off_the_site_ang": 0.04, "bader_charge_e": -1.6, "gap_on_a_mesh_that_misses_the_band_edges_eV": 3.98}}, {"height_ang": 2.19, "segregation_energy_eV": {"r2SCAN": 0.08, "HSE06": 0.089, "PBEsol": 0.078}, "r2SCAN": {"without_the_guest": {"stacking": "hexagonal", "neighbours_ang": "4 Al at 1.887"}, "neighbours_ang": "3 Al at 2.389, 1 Al at 2.451", "move_off_the_site_ang": 0.11, "bader_charge_e": -1.5, "gap_on_a_mesh_that_misses_the_band_edges_eV": 3.79}}, {"height_ang": -2.82, "segregation_energy_eV": {"r2SCAN": 0.572}, "r2SCAN": {"without_the_guest": {"stacking": "cubic", "neighbours_ang": "4 Al at 1.891"}, "neighbours_ang": "4 Al at 2.390", "move_off_the_site_ang": 0.06, "bader_charge_e": -1.6, "gap_on_a_mesh_that_misses_the_band_edges_eV": 3.79}}, {"height_ang": 4.71, "segregation_energy_eV": {"r2SCAN": -0.25, "HSE06": -0.246, "PBEsol": -0.227}, "r2SCAN": {"without_the_guest": {"stacking": "cubic", "neighbours_ang": "3 Al at 1.890, 1 Al at 1.895"}, "neighbours_ang": "3 Al at 2.390, 1 Al at 2.453", "move_off_the_site_ang": 0.14, "bader_charge_e": -1.5, "gap_on_a_mesh_that_misses_the_band_edges_eV": 3.59}}, {"height_ang": 12.27, "segregation_energy_eV": {"r2SCAN": 0.006}, "r2SCAN": {"without_the_guest": {"stacking": "cubic", "neighbours_ang": "4 Al at 1.891"}, "neighbours_ang": "3 Al at 2.383, 1 Al at 2.397", "move_off_the_site_ang": 0.03, "bader_charge_e": -1.5, "gap_on_a_mesh_that_misses_the_band_edges_eV": 3.51}}, {"height_ang": -12.9, "role": "the reference", "stands_at_eV": 0.516, "r2SCAN": {"without_the_guest": {"stacking": "cubic", "neighbours_ang": "4 Al at 1.891"}, "neighbours_ang": "3 Al at 2.382, 1 Al at 2.397", "move_off_the_site_ang": 0.03, "bader_charge_e": -1.5, "gap_on_a_mesh_that_misses_the_band_edges_eV": 3.51}}], "clean_fault_r2SCAN": {"energy_mJ_per_m2": -166, "expansion_along_the_normal_ang": -0.045, "volume_for_each_site_ang3": 10.4}, "perfect_crystal_r2SCAN": {"space_group": "F-43m (216)", "unstrained_cell_to_which_the_indices_refer": {"a_ang": 4.368, "b_ang": 4.368, "c_ang": 4.368, "alpha": 90.0, "beta": 90.0, "gamma": 90.0}, "bulk_modulus_at_fixed_shape_and_sites_GPa": 212, "unstrained_gap_on_its_own_denser_mesh_eV": 3.94}, "structures_r2SCAN": {"about": "The atoms are those nearest the guest, in Å from it, with z along the fault's normal.", "cell_ang": [[9.265, -5.349, 0.0], [0.0, 10.698, 0.0], [0.0, 0.0, 27.693]], "at_a_height_of_-0.31_ang": ["Te 0.000 0.000 0.000", "Al -1.935 1.118 0.845", "Al 1.936 1.117 0.845", "Al 0.001 -2.235 0.845", "Al 0.001 0.000 -2.393", "Al 0.000 -0.001 3.178", "N -3.188 0.020 0.038", "N 1.612 2.751 0.037", "N 3.189 0.020 0.037", "N -1.576 -2.772 0.038", "N -1.612 2.751 0.037", "N 1.577 -2.772 0.037", "N 1.600 0.924 -2.610", "N 0.001 -1.847 -2.611", "N -1.599 0.924 -2.611", "N 1.600 0.923 2.648", "N -1.601 0.924 2.648", "N 0.000 -1.849 2.648"], "at_the_reference": ["Te 0.000 0.000 0.000", "Al 1.934 -1.117 0.829", "Al 0.000 2.234 0.829", "Al -1.934 -1.118 0.829", "Al 0.000 0.000 -2.397", "N 1.590 2.769 0.028", "N 3.193 -0.009 0.028", "N 1.603 -2.761 0.028", "N -1.590 2.768 0.028", "N -1.604 -2.762 0.028", "N -3.193 -0.009 0.028", "N 1.600 0.923 -2.610", "N -0.001 -1.848 -2.610", "N -1.600 0.923 -2.610", "N 0.000 1.853 2.652", "N -1.606 -0.928 2.652", "N 1.605 -0.927 2.652"]}, "run_times": ["r²SCAN relaxation of the perfect crystal, in VASP (2 atoms): 113 s on 16 vCPUs (Intel Xeon).", "r²SCAN relaxation of a fault, with single points of it and of the perfect crystal, in VASP, 2 runs (22 to 40 atoms): 637 to 1,898 s each on 32 vCPUs (AMD EPYC, Intel Xeon).", "a search of a guest's sites and forms on the learned potential PET-MAD (264 atoms): 371 s on 16 vCPUs (AMD EPYC).", "r²SCAN runs of the wide cell without a guest, in VASP, 2 runs (264 atoms): 1,180 to 8,122 s each on 32 vCPUs (AMD EPYC).", "r²SCAN relaxation and single point of a guest at one site, in VASP, 12 runs (264 atoms): 3,823 to 13,383 s each on 32 vCPUs (AMD EPYC, Intel Xeon).", "HSE06 single points on r²SCAN's structures, in VASP, 4 runs (264 atoms): 3,056 to 5,284 s each on 32 vCPUs (AMD EPYC, Intel Xeon).", "PBEsol search for the perfect crystal's volume, in VASP (2 atoms): 26 s on 16 vCPUs (AMD EPYC).", "PBEsol single points on r²SCAN's structures, in VASP, 4 runs (264 atoms): 313 to 680 s each on 32 vCPUs (AMD EPYC)."]}